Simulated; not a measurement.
{"reaction": "MoOF4 + HCOOH → MoO(HCOO)F3 + HF", "what": "Protolysis in the gas: the HCOO of HCOOH takes the place of F on Mo, and that leaves with its H.", "abbreviations": {"HCOO": "formate"}, "about": "One reaction of two uncharged molecules in the gas. The first is a precursor for atomic layer or chemical vapour deposition, a fragment of one or the product of its earlier exchanges, and the other a co-reactant, etchant, by-product or radical that it may meet. Such reactions run where doses overlap, and are only analogues of those on a surface. The reaction was listed by rule, so the same pair may react faster in another way, and its molecules may never have been made. Each is taken as a monomer, though some, such as BH3 and many of Al's, dimerise. Formulas show which atoms are joined, and no multiple bonds.", "method": {"program": "PySCF 2.15.1, in Gaussian basis sets with density fitting. Elements beyond Kr have scalar-relativistic core potentials, and lighter ones no relativity.", "search": "The learned potential OrbMol-v2 searched each molecule's shapes, conformers and spins. It sought the path from random guesses with the bonds half made, and by drawing the free molecules together, and followed each saddle down on both sides. Isomers of one complex are taken to interconvert freely.", "structures": "The lowest few forms of each molecule and the lowest path's saddles were relaxed in ωB97X-D3(BJ), in def2-TZVP with def2-SVP on C and H. So were that path's intermediates, and the reactants' complex and the deepest one where the potential binds them by over 34 kJ/mol, in one whole spin. That functional also gave the harmonic vibrations (by finite differences), the dipoles, the Mayer bond orders and the Hirshfeld charges, whose free atoms are spherical, spin-restricted Hartree–Fock ones.", "energies": "Single points on those structures in def2-TZVPD, with no counterpoise correction. ωB97M-V is the main method, and each molecule has the spin that is lowest in it. Open shells are unrestricted, and so is a singlet saddle, pair's complex or molecule with a partly filled d shell, where ωB97X-D3(BJ) finds that lower. Those states were tested for stability only in that functional, from which the others start. The d⁰ molecules of Cr, Ru and Os were tested too, unless a doubt says otherwise, but are taken as open shells only where all four functionals prefer that by 8 kJ/mol or more, since exact exchange favours it. Other singlet molecules are restricted and untested. r²SCAN has no exact exchange, and usually puts barriers too low. Spin–orbit coupling is left out, but for the levels of free O, OH and halogen atoms, which are from separate first-order PBE0 runs in our DFT code.", "CCSD(T)": "On restricted Hartree–Fock orbitals with a frozen core, in def2-TZVPP, plus MP2's change on going to def2-QZVPP. It isn't extrapolated to a complete basis. Transition metals' outer s and p shells, and the d shells of Ga to Br and In to I, are correlated in these valence bases with no counterpoise correction, which overbinds their saddles and complexes (by up to 26 kJ/mol, or 39%, in a few tests in MP2).", "thermal_terms": "Ideal gases at 1 bar, of rigid rotors with unscaled harmonic vibrations, each in one conformer. The entropy of modes under about 100 cm⁻¹ is damped by Grimme's formula. All the methods share these terms."}, "known_errors": ["Against measurements on small molecules, ωB97M-V missed three of our five marks. Its reaction enthalpies are off by 7 kJ/mol on average (8%) in 27 cases with no transition metal, which passed, and by 20 (24%) in 14 with one, which missed. Its 16 rates of abstraction are off threefold on average, which passed. Its 12 other rates are off twentyfold, and their changes between like cases by 106%, which missed. The worst are its only two of transition metals: Ti(NMe2)4 with NH3 is ten million times too slow, for no known reason, and Fe(CO)4 with H2, which changes spin, 20,000 times too fast. Its 20 activation energies are off by 7 kJ/mol (42%), which missed. In that order CCSD(T), which lacks that Ti case, is off by 6%, 16%, elevenfold, eightfold and 21%. Four more cases have no calculated rate. Nearly all the rates are of silanes and germanes, and none is of Mo, W, Ru, Rh or Ir, nor of an exchange between centres, a silylation, an addition to an oxo or a transfer of O.", "In 47 random cases with a rate, most of them small, a separate search from other random starts gave one over ten times higher in 1 (2%), by 300,000 times, and over ten times lower in 2.", "DFT refines only the potential's lowest saddle for a stage, unless that fails. "], "molecules": {"MoOF4": {"spin": "singlet", "reacting_bonds": ["Mo–F 1.84 Å, order 0.90"], "charges_e": ["Mo +1.13"], "dipole_D": 0.24, "symmetry_number": 4}, "HCOOH": {"spin": "singlet", "reacting_bonds": ["H–O 0.97 Å, order 0.95"], "dipole_D": 1.52, "symmetry_number": 1}, "MoO(HCOO)F3": {"spin": "singlet", "reacting_bonds": ["Mo–O 2.01 Å, order 0.71; summed over that group's 2 donor atoms, 1.06"], "charges_e": ["Mo +1.08"], "dipole_D": 2.02, "symmetry_number": 1}, "HF": {"spin": "singlet", "reacting_bonds": ["H–F 0.93 Å, order 0.97"], "dipole_D": 1.9, "symmetry_number": 1}}, "reaction_enthalpy_at_298_K_kJ_mol": {"ωB97M-V": 18.4, "PW6B95-D3(BJ)": 19.1, "PBE0-D3(BJ)": 22.5, "r²SCAN-D4": 22.7, "CCSD(T)": 4.9, "range": "17.8 kJ/mol, 102% of their mean size", "signs": "agree"}, "of_which_zero_point_kJ_mol": -7.0, "reaction_entropy_at_298_K_J_mol_K": -22.0, "ωB97M-V_reaction_free_energy_at_1_bar_kJ_mol": {"100 °C": 26.6, "200 °C": 28.4, "300 °C": 30.1, "400 °C": 31.6}, "paths": [{"whole_spin": "singlet", "tries": 64, "path": "The lowest found, which DFT didn't confirm whole, so it has no rate. A lower one may exist.", "stages": [{"no_saddle_in_DFT": "The potential has one between the reactants' complex and the products' complex. DFT converged one from it, but its descents didn't reach those minima.", "electronic_energy_of_the_potentials_saddle_over_the_free_reactants_kJ_mol": {"ωB97M-V": -41.9, "PW6B95-D3(BJ)": -36.5, "PBE0-D3(BJ)": -41.5, "r²SCAN-D4": -48.8, "range": "12.3 kJ/mol, 29% of their mean size", "signs": "agree"}}], "lowest_complexes_found": [{"what": "the reactants' complex", "enthalpy_over_the_free_reactants_at_298_K_kJ_mol": {"ωB97M-V": -77.2, "PW6B95-D3(BJ)": -71.6, "PBE0-D3(BJ)": -71.1, "r²SCAN-D4": -76.5, "range": "6.1 kJ/mol, 8% of their mean size", "signs": "agree"}, "entropy_at_298_K_J_mol_K": -158.1, "parting": ["Mo–F 1.90 Å, order 0.73", "H–O 0.99 Å, order 0.91"], "forming": ["Mo–O 2.37 Å, order 0.28", "H–F 1.73 Å, order 0.06"], "charge_on_the_first_reactants_atoms_e": -0.12}]}], "run_times": ["search over shapes, conformers and spins, with the learned potential OrbMol-v2, 4 runs (2 to 9 atoms): 12 to 36 s each on 4 vCPUs (AMD EPYC).", "ωB97X-D3(BJ) relaxations and vibrations, and single points in four functionals, in PySCF, 2 runs (6 to 9 atoms): 175 to 561 s each on 8 vCPUs (AMD EPYC, Intel Xeon).", "ωB97X-D3(BJ) relaxations and vibrations, and single points in four functionals, in PySCF, 2 runs (2 to 5 atoms): 10 to 63 s each on 4 vCPUs (AMD EPYC).", "search for a reaction's path, with the learned potential OrbMol-v2 (11 atoms): 315 s on 16 vCPUs (AMD EPYC).", "ωB97X-D3(BJ) saddle search and vibrations, and single points in four functionals, in PySCF (11 atoms): 4,560 s on 8 vCPUs (AMD EPYC).", "ωB97X-D3(BJ) relaxation of a complex, its vibrations, and single points in four functionals, in PySCF (11 atoms): 745 s on 8 vCPUs (AMD EPYC).", "CCSD(T) in a triple-zeta basis, and MP2 in that and a quadruple-zeta one, in PySCF (6 atoms): 485 s on 8 vCPUs (AMD EPYC).", "CCSD(T) in a triple-zeta basis, and MP2 in that and a quadruple-zeta one, in PySCF, 2 runs (2 to 5 atoms): 4 to 26 s each on 4 vCPUs (AMD EPYC).", "CCSD(T) in a triple-zeta basis, and MP2 in that and a quadruple-zeta one, in PySCF (9 atoms): 1,125 s on 16 vCPUs (AMD EPYC)."]}